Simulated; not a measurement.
{"material": "Pn-3m SiC₂N₄(110) on Pm-3m PbTiO₃(110)", "family": "junctions of semiconductors and insulators", "design": {"substrate": "PbTiO3 Pm-3m", "film": "SiC2N4", "fit": 1}, "method": "One abrupt interface between two stoichiometric slabs in vacuum, at 0 K, with the film strained to the substrate. Indices are on the axes of each space group's standard setting. Each crystal was relaxed beforehand in r²SCAN+rVV10 in VASP. The learned potential PET-MAD ranked its faces and endings, and with D3 chose the arrangement, and but for magnetic metals and some other magnets set the film's thinning and inner displacements and each slab's far face, which DFT holds as they are. r²SCAN+rVV10 in our DFT code (PAW, 480 eV, dipole correction) relaxed up to 6 Å on each side of the interface, and the same atoms of each slab alone, for up to three pairs of endings. The values are those of the pair with the highest work of separation less the cost of its two cuts, which is the potential's less what the bare slabs gain in DFT. Band edges are those of the unstrained bulk crystals in HSE06, plus any spin–orbit shift from r²SCAN in VASP, lined up by the atoms' potentials in each slab's middle, and followed to the interface along any field there.", "check_against_measurements": {"summary": "The valence offsets were compared with published measurements on 103 pairs, whatever face was measured, and the conduction offsets on 40, many of them derived from measured gaps. They were 0.91 and 0.93 eV off (root mean square). Half of the valence offsets were within 0.38 eV, but 19 missed by over 1 eV, and the worst by 3.9 eV. Sorted afterwards, those with a face that is said to be made neutral by a partly filled plane, or with a warning of a field, did no better than predicting no change, and those with a gap of over 6 eV were about 1.2 eV off. The work and the dipole are unchecked. About a fifth of the library was added after this comparison: most of its magnets, ordered alloys and semimetals, every crystal of over 24 atoms, and those with Pr, Nd or a noble gas.", "properties": {"valence offset": {"bar": "missed, with a mean error in a change of 0.92 eV, against a bar of 0.35 and 1.76 for predicting no change", "least_change_taken_as_resolved": "0.95 eV"}, "conduction offset": {"bar": "missed, with a mean error in a change of 0.70 eV, against a bar of 0.35 and 1.42 for predicting no change", "least_change_taken_as_resolved": "0.95 eV"}}}, "warnings": ["Nothing tests how far the two crystals would react in time, or whether this interface could be grown. Other faces, endings or oxygen contents can give very different values."], "caution": "Some of these results are doubtful; see the notes after them.", "substrate": {"formula": "PbTiO3", "space_group": "Pm-3m", "lattice_lengths_A": [3.93, 3.93, 3.93], "face": "(110)", "cells_in_the_ending": 1, "outer_planes_before_relaxing": "O, PbTiO at 1.4 Å, O₂ at 2.8 Å (the cut goes through a plane of O₂, and leaves it partly filled, with O)", "on_the_relaxed_bare_face": "each element's outermost atom lies at a depth of 0.0 Å for Pb, 0.4 Å for O and 1.8 Å for Ti", "hse06_gap_eV": 2.71, "r2scan_rvv10_gap_without_spin_orbit_coupling_eV": 1.91, "spin_orbit_coupling_included": true, "bare_ionisation_energy_eV": 5.5, "bare_electron_affinity_eV": 2.79}, "film": {"formula": "SiC2N4", "space_group": "Pn-3m", "lattice_lengths_A": [6.639, 6.639, 6.639], "face": "(110)", "cells_in_the_ending": 1, "outer_planes_before_relaxing": "N, C at 1.0 Å, N at 2.0 Å (the cut goes through a plane of N₂, and leaves it partly filled, with N)", "on_the_relaxed_bare_face": "each element's outermost atom lies at a depth of 0.0 Å for N, 0.0 Å for C and 0.6 Å for Si", "note": "The lattice lengths are the unstrained crystal's, and the bare levels the strained film's.", "hse06_gap_eV": 5.56, "r2scan_rvv10_gap_without_spin_orbit_coupling_eV": 4.79, "spin_orbit_coupling_included": false, "bare_ionisation_energy_eV": 7.19, "bare_electron_affinity_eV": 1.63}, "fit": "1 cell of SiC₂N₄(110) on 3 of PbTiO₃(110), with [001] along [1-11], in 65.5 Å² and 161 atoms; the film is strained by +2.5% and +2.5% in the plane and −3.4% along its normal", "values": {"valence_offset_eV": -0.43, "conduction_offset_eV": 2.42, "work_of_separation_J_per_m2": 1.31, "shortest_distance_across_A": 1.6, "interface_dipole_eV": 1.26, "alignment": "straddling (type I), with the lower conduction edge in PbTiO₃ and the higher valence edge in PbTiO₃"}, "standard_errors": {"valence_offset_eV": 0.06, "conduction_offset_eV": 0.06, "interface_dipole_eV": 0.06}, "definitions": {"valence_offset_eV": "The film's valence edge less the substrate's.", "conduction_offset_eV": "The film's conduction edge less the substrate's.", "work_of_separation_J_per_m2": "The energy to part the interface into two relaxed slabs, with the film still strained.", "shortest_distance_across_A": "The shortest distance between an atom of the substrate and one of the film.", "interface_dipole_eV": "How far joining raises the film's levels against the substrate's, from where a common vacuum level puts them.", "standard_errors": "Rough allowances for tied endings, a field in a slab, charge in r²SCAN's bands or a semimetal's gap on the k-mesh. They aren't statistical, and leave out the method's own error."}, "search": ["the learned potential PET-MAD, with D3's dispersion, relaxed 32 placings, and has a work of separation of 1.54 J/m² for this one", "PbTiO₃ ends, before relaxing and in one cell of its face, in O, PbTiO at 1.4 Å, O₂ at 2.8 Å (the cut goes through a plane of O₂, and leaves it partly filled, with O)", "SiC₂N₄ ends, before relaxing and in one cell of its face, in N, C at 1.0 Å, N at 2.0 Å (the cut goes through a plane of N₂, and leaves it partly filled, with N)"], "other_endings": [], "bonding": "shortest distance across 1.60 Å (Si–O, the film's atom first); contacts within 1.17 times their covalent radii and 0.7 Å of both atoms' shortest: Si–O 1.5 per nm² at 1.60 Å, N–Ti 1.5 per nm² at 2.14 Å, N–Pb 1.5 per nm² at 2.51 Å", "structure": {"cell_A": [[3.93, 5.557, 0.0], [-7.859, 5.557, 0.0], [0.0, 0.0, 50.4]], "symbols": "O Pb Ti O O O Pb Ti O O O Pb Ti O O O Pb Ti O O O Pb Ti O O O Pb Ti O O O Pb Ti O O O Pb Ti O O O Pb Ti O O O Pb Ti O O O Pb Ti O O O Pb Ti O O O Pb Ti O O O Pb Ti O O O Pb Ti O O O Pb Ti O O O Pb Ti O O O Pb Ti O O O Pb Ti O O O Pb Ti O O O Pb Ti O O N C N Si Si C C N N N N N N C C N N Si Si C C N N N N N N C C N N Si Si C C N N N N N N C C N N Si Si C C N N N N N C N", "substrate_atoms": 105, "positions_from_the_learned_potential_A": [[-1.95, 9.39, 7.24], [-3.91, 4.95, 7.7], [-1.95, 8.39, 8.87], [-3.92, 8.41, 8.7], [-1.96, 6.78, 9.85], [-1.97, 9.64, 10.15], [-3.88, 8.59, 11.57], [-1.88, 5.71, 11.35], [-3.94, 5.51, 11.49], [-5.89, 4.17, 12.81], [-1.96, 6.95, 12.81], [-3.93, 5.56, 14.2], [-1.96, 8.34, 14.2], [-3.93, 8.34, 14.2], [-1.96, 6.95, 15.59], [-1.96, 9.73, 15.59], [-3.93, 8.34, 16.98], [-1.96, 5.56, 16.98], [-3.93, 5.56, 16.98], [-1.96, 9.73, 18.37], [-1.96, 6.95, 18.37], [-3.93, 5.56, 19.76], [-1.96, 8.34, 19.76], [-3.93, 8.34, 19.76], [-1.88, 6.91, 21.15], [-5.85, 4.16, 21.09], [-4.05, 8.43, 22.68], [-2.03, 5.68, 22.55], [-3.9, 5.5, 22.38], [-5.67, 4.05, 23.75], [-2.0, 6.8, 24.02], [-4.2, 5.72, 25.55], [-1.93, 8.53, 25.18], [-3.83, 8.46, 25.19], [-5.78, 4.24, 26.45], [1.98, 3.83, 7.24], [-3.91, 10.51, 7.7], [1.98, 2.84, 8.87], [0.01, 2.86, 8.7], [-5.89, 6.78, 9.85], [1.96, 4.08, 10.15], [0.04, 3.03, 11.57], [-5.81, 5.71, 11.35], [-3.94, 11.07, 11.49], [1.96, 4.17, 12.81], [-5.89, 6.95, 12.81], [0.0, 0.0, 14.2], [-5.89, 8.34, 14.2], [0.0, 2.78, 14.2], [-5.89, 6.95, 15.59], [1.96, 4.17, 15.59], [0.0, 2.78, 16.98], [-5.89, 5.56, 16.98], [0.0, 0.0, 16.98], [1.96, 4.17, 18.37], [-5.89, 6.95, 18.37], [0.0, 0.0, 19.76], [-5.89, 8.34, 19.76], [0.0, 2.78, 19.76], [-5.94, 6.95, 21.19], [1.92, 4.17, 21.1], [0.01, 2.96, 22.46], [-5.95, 5.64, 22.56], [-3.92, 11.0, 22.58], [1.93, 3.91, 23.71], [-5.74, 6.72, 24.07], [-3.93, 10.89, 25.93], [1.75, 2.93, 25.36], [-0.07, 2.65, 25.24], [1.84, 4.37, 26.37], [-1.95, 3.83, 7.24], [0.02, 4.95, 7.7], [-1.95, 2.84, 8.87], [-3.92, 2.86, 8.7], [1.97, 6.78, 9.85], [-1.97, 4.08, 10.15], [-3.88, 3.03, 11.57], [2.05, 5.71, 11.35], [-0.01, 5.51, 11.49], [-1.96, 4.17, 12.81], [1.96, 6.95, 12.81], [0.0, 5.56, 14.2], [-1.96, 2.78, 14.2], [-0.0, 8.34, 14.2], [-1.96, 1.39, 15.59], [-1.96, 4.17, 15.59], [-0.0, 8.34, 16.98], [1.96, 5.56, 16.98], [0.0, 5.56, 16.98], [-1.96, 4.17, 18.37], [1.96, 6.95, 18.37], [0.0, 5.56, 19.76], [-1.96, 2.78, 19.76], [-0.0, 8.34, 19.76], [1.94, 6.89, 21.19], [-1.94, 4.11, 21.14], [-3.96, 2.96, 22.35], [1.97, 5.59, 22.58], [-0.02, 5.41, 22.67], [-2.11, 4.05, 23.94], [1.9, 6.68, 24.15], [-0.06, 5.62, 25.25], [-2.06, 2.79, 25.17], [-0.01, 8.0, 25.45], [-1.97, 3.73, 26.85], [-2.97, 5.45, 43.16], [-2.0, 5.86, 42.6], [-0.96, 6.31, 42.04], [-0.51, 7.27, 40.82], [-6.96, 6.38, 40.55], [-2.13, 9.61, 41.0], [-1.59, 1.9, 40.7], [-3.1, 10.4, 41.14], [-1.26, 8.84, 40.89], [-0.35, 1.88, 40.52], [-2.74, 2.04, 40.82], [-5.52, 6.92, 39.93], [-0.81, 6.67, 39.24], [-5.36, 7.9, 39.21], [-1.48, 5.72, 38.9], [-5.13, 8.82, 38.52], [-2.18, 4.83, 38.52], [-4.58, 9.66, 37.17], [-2.72, 3.99, 37.17], [-1.69, 1.27, 37.17], [-5.61, 4.04, 37.17], [-2.11, 2.39, 37.18], [2.68, 5.7, 37.16], [-4.41, 4.1, 37.16], [-2.89, 9.56, 37.17], [-2.18, 4.81, 35.81], [-5.11, 8.82, 35.81], [-1.68, 5.42, 34.89], [-5.61, 8.22, 34.9], [-1.2, 6.04, 33.99], [-6.11, 7.61, 33.98], [-0.65, 6.88, 32.63], [-6.65, 6.77, 32.63], [-5.62, 4.05, 32.64], [-1.68, 1.26, 32.63], [-6.04, 5.17, 32.64], [-1.25, 8.48, 32.63], [-0.48, 1.32, 32.63], [1.04, 6.78, 32.63], [-6.07, 7.59, 31.24], [-1.21, 6.14, 31.2], [-5.28, 8.47, 31.04], [-1.19, 5.42, 30.24], [-4.5, 9.38, 30.8], [-1.18, 4.75, 29.23], [-3.61, 9.56, 29.35], [-2.04, 3.52, 28.44], [-0.79, 0.95, 28.76], [-4.78, 3.79, 29.28], [-1.38, 1.99, 28.85], [3.75, 5.46, 28.58], [-3.64, 3.51, 29.01], [-1.97, 9.62, 29.64], [-3.98, 8.21, 28.38], [-4.85, 7.72, 27.7], [-5.63, 7.16, 26.95]], "relaxed_positions_A": [[-1.95, 9.39, 7.24], [-3.91, 4.95, 7.7], [-1.95, 8.39, 8.87], [-3.92, 8.41, 8.7], [-1.96, 6.78, 9.85], [-1.97, 9.64, 10.15], [-3.88, 8.59, 11.57], [-1.88, 5.71, 11.35], [-3.94, 5.51, 11.49], [-5.89, 4.17, 12.81], [-1.96, 6.95, 12.81], [-3.93, 5.56, 14.2], [-1.96, 8.34, 14.2], [-3.93, 8.34, 14.2], [-1.96, 6.95, 15.59], [-1.96, 9.73, 15.59], [-3.93, 8.34, 16.98], [-1.96, 5.56, 16.98], [-3.93, 5.56, 16.98], [-1.96, 9.73, 18.37], [-1.96, 6.95, 18.37], [-3.93, 5.56, 19.76], [-1.96, 8.34, 19.76], [-3.93, 8.34, 19.76], [-1.88, 6.91, 21.15], [-5.86, 4.16, 21.09], [-4.02, 8.41, 22.66], [-2.03, 5.67, 22.55], [-3.91, 5.5, 22.39], [-5.69, 4.02, 23.75], [-2.01, 6.79, 24.01], [-4.18, 5.71, 25.55], [-1.93, 8.52, 25.19], [-3.85, 8.47, 25.18], [-5.79, 4.26, 26.43], [1.98, 3.83, 7.24], [-3.91, 10.51, 7.7], [1.98, 2.84, 8.87], [0.01, 2.86, 8.7], [-5.89, 6.78, 9.85], [1.96, 4.08, 10.15], [0.04, 3.03, 11.57], [-5.81, 5.71, 11.35], [-3.94, 11.07, 11.49], [1.96, 4.17, 12.81], [-5.89, 6.95, 12.81], [0.0, 0.0, 14.2], [-5.89, 8.34, 14.2], [0.0, 2.78, 14.2], [-5.89, 6.95, 15.59], [1.96, 4.17, 15.59], [0.0, 2.78, 16.98], [-5.89, 5.56, 16.98], [0.0, 0.0, 16.98], [1.96, 4.17, 18.37], [-5.89, 6.95, 18.37], [0.0, 0.0, 19.76], [-5.89, 8.34, 19.76], [0.0, 2.78, 19.76], [-5.94, 6.97, 21.21], [1.93, 4.18, 21.1], [0.01, 2.94, 22.47], [-5.93, 5.63, 22.56], [-3.92, 11.0, 22.6], [1.93, 3.9, 23.7], [-5.74, 6.69, 24.1], [-3.91, 10.94, 25.82], [1.78, 2.95, 25.35], [-0.06, 2.66, 25.23], [1.85, 4.4, 26.35], [-1.95, 3.83, 7.24], [0.02, 4.95, 7.7], [-1.95, 2.84, 8.87], [-3.92, 2.86, 8.7], [1.97, 6.78, 9.85], [-1.97, 4.08, 10.15], [-3.88, 3.03, 11.57], [2.05, 5.71, 11.35], [-0.01, 5.51, 11.49], [-1.96, 4.17, 12.81], [1.96, 6.95, 12.81], [0.0, 5.56, 14.2], [-1.96, 2.78, 14.2], [0.0, 8.34, 14.2], [-1.96, 1.39, 15.59], [-1.96, 4.17, 15.59], [0.0, 8.34, 16.98], [1.96, 5.56, 16.98], [0.0, 5.56, 16.98], [-1.96, 4.17, 18.37], [1.96, 6.95, 18.37], [0.0, 5.56, 19.76], [-1.96, 2.78, 19.76], [0.0, 8.34, 19.76], [1.94, 6.89, 21.21], [-1.93, 4.11, 21.14], [-3.96, 2.92, 22.37], [1.98, 5.57, 22.57], [-0.02, 5.41, 22.68], [-2.11, 4.03, 23.93], [1.91, 6.67, 24.18], [-0.05, 5.61, 25.25], [-2.05, 2.78, 25.16], [-0.01, 8.01, 25.43], [-1.97, 3.7, 26.86], [-2.98, 5.46, 43.16], [-2.01, 5.86, 42.6], [-0.96, 6.31, 42.04], [-0.52, 7.27, 40.82], [-6.97, 6.38, 40.55], [-2.13, 9.62, 41.0], [-1.59, 1.9, 40.7], [-3.11, 10.41, 41.14], [-1.26, 8.85, 40.89], [-0.36, 1.88, 40.52], [-2.75, 2.04, 40.82], [-5.53, 6.92, 39.93], [-0.82, 6.68, 39.24], [-5.36, 7.9, 39.21], [-1.49, 5.73, 38.9], [-5.13, 8.83, 38.52], [-2.19, 4.84, 38.52], [-4.59, 9.67, 37.17], [-2.73, 3.99, 37.17], [-1.69, 1.27, 37.17], [-5.62, 4.05, 37.17], [-2.12, 2.4, 37.18], [2.67, 5.71, 37.17], [-4.42, 4.11, 37.16], [-2.9, 9.57, 37.17], [-2.18, 4.82, 35.81], [-5.12, 8.82, 35.81], [-1.69, 5.43, 34.9], [-5.62, 8.22, 34.9], [-1.2, 6.05, 33.99], [-6.12, 7.62, 33.98], [-0.66, 6.89, 32.63], [-6.66, 6.77, 32.63], [-5.62, 4.05, 32.64], [-1.69, 1.27, 32.63], [-6.05, 5.18, 32.64], [-1.26, 8.49, 32.63], [-0.49, 1.33, 32.63], [1.03, 6.79, 32.64], [-6.08, 7.6, 31.27], [-1.23, 6.15, 31.23], [-5.28, 8.48, 31.04], [-1.24, 5.42, 30.27], [-4.49, 9.37, 30.78], [-1.25, 4.74, 29.26], [-3.59, 9.56, 29.34], [-2.06, 3.49, 28.44], [-0.74, 0.96, 28.77], [-4.77, 3.74, 29.29], [-1.33, 1.99, 28.86], [3.79, 5.47, 28.6], [-3.65, 3.41, 29.01], [-1.95, 9.61, 29.66], [-3.94, 8.22, 28.36], [-4.84, 7.73, 27.7], [-5.64, 7.17, 26.97]], "largest_force_eV_per_A": 0.073}, "notes_on_the_results": {"warnings": ["PbTiO₃'s bare levels, and so the dipole, are those of its partly filled plane, and may be far from a real surface's. So may the line-up, where the crystals hardly bond.", "The slab of SiC₂N₄ carries a field, by which its levels are put 0.42 eV higher at the interface than in its middle. The values are less sure for that.", "Alone, the slab of SiC₂N₄ has states deep in its gap, as a face that isn't fully reconstructed does. Its bare levels, the dipole and the work may therefore be far from a real surface's, and so may the line-up where the crystals hardly bond.", "The joined cell has rearranged, moving an atom of N in SiC₂N₄ by 2.2 Å, and another search could end elsewhere.", "Alone, the slab of PbTiO₃ has rearranged, moving an atom of Pb by 2.1 Å. Its bare levels are that slab's, and the work is measured against it.", "Alone, the slab of SiC₂N₄ has rearranged, moving an atom of N by 4.0 Å. Its bare levels are that slab's, and the work is measured against it.", "In the joined cell, through much of the slab of SiC₂N₄, some distances between neighbours have changed by about 1.0 Å beyond any strain, so it may no longer have the structure that is named."]}, "run_times": ["structure search with the learned potential PET-MAD and D3 (161 atoms): 792 s on 16 vCPUs (AMD EPYC).", "r²SCAN+rVV10 potentials and edges of a bulk crystal in our DFT code, 2 runs (5 to 14 atoms): 5 to 7 s each on 16 vCPUs (AMD EPYC).", "HSE06 band edges of a bulk crystal in our DFT code, 2 runs (5 to 14 atoms): 5 to 7 s each on 16 vCPUs (AMD EPYC).", "r²SCAN+rVV10 relaxation of a slab in our DFT code, 3 runs (56 to 161 atoms): 81 to 371 s each on 16 vCPUs (AMD EPYC).", "r²SCAN+rVV10 single point of a slab in our DFT code, 3 runs (56 to 161 atoms): 28 to 202 s each on 16 vCPUs (AMD EPYC, Intel Xeon)."]}